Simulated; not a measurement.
{"subject": "Diffusion of Pt along the coincidence interface of Cu(111) with N-terminated TiN(111)", "series": ["Solutes and the host's own atoms diffusing along the coincidence interface of Cu(111) with N-terminated TiN(111), in which the moving element changes", "Diffusion of Pt along interfaces of Cu (fcc), in which the liner or cap changes"], "method": "Plane-wave PAW r²SCAN, at a cutoff of 570 eV, with no spin–orbit coupling, zero-point energy, tunnelling or entropy. The periodic cell has 147 sites and one defect, 8.8 Å from its images. Its size is fixed, as are the atoms at its second interface, 14.0 Å away through the Cu and 8.9 Å on the other side. The perfect crystal's cell has 108 sites, and meshes that are about as dense. A learned potential proposed the defect's forms and the hops between them, some of several atoms at once, from 4.5 Å into the Cu, where heights are negative, to 1.0 Å beyond the interface. The guest wasn't tried on the sites of the TiN or inside that, where it may lie lower. An optimiser of ours then relaxed on r²SCAN's forces the forms that might be lowest, and the forms and saddles of the lowest routes, aiming at 0.03 eV/Å, on 6 k-points and with a Gaussian smearing of 0.25 eV. Those runs had no spin. It passed by those of the host's hops that the potential, corrected by the case's DFT results, put about 0.3 eV or more under their route's top. Hops in which atoms pass from site to site in a ring round the cell were left out. Each relaxed hop was traced from end to end, in steps that move no atom by more than about 1 Å, so a short one may have no points but its ends and its top. No frequencies were calculated. Each energy is a single point on 36 k-points, with a search for lower electronic states, extrapolated from a smearing of 0.15 eV. There the program solves a few k-points and interpolates to the rest, and the search's trials take a coarser mesh. The other methods are such single points on r²SCAN's deciding structures, on 36 k-points, scaled to their own volume of Cu: PBEsol (480 eV, lengths × 0.9964) and RPBE (480 eV, lengths × 1.0269). Lengths, charges and moments are r²SCAN's. A route is a chain of hops that carries Pt on without end, at least partly along the named direction, and its migration barrier is its highest point over that defect's lowest form. A guest and its vacancy or extra atom travel together, within about half the cell's width, so routes on which they part are left out. Each activation energy counts from the lowest state in its own cell, so where the interface binds the mover it can have a higher one than the crystal and still carry more. An activation energy adds the cost of forming that defect from the lowest state of Pt in the same cell, with the host's atoms taken from or given to the perfect crystal.", "known_errors": "In random cases without a gap, a second search, twice as hard and on another potential, changed the easiest direction's value by 0.03 eV on average (2% of the mean value), and by over 0.1 eV in 4 of 32, and the other direction's by 0.02 eV on average (1% of the mean value), and by over 0.1 eV in 3 of 32. In tests, mostly of metals' grain boundaries, a new search in a cell of about twice the area changed the easiest direction's value by 0.15 eV on average (8% of the mean value), and by over 0.1 eV in 7 of 12, and the other direction's by 0.13 eV on average (6% of the mean value), and by over 0.1 eV in 3 of 11. One ordered boundary or interface at 0 K isn't a real one, which is more disordered and has many routes.", "lab_check": "This sort missed its lab check, of activation energies along wires' interfaces. Differences between liners or caps were off by 0.39 eV, or 128% of their measured size. Real liners and caps are often amorphous, and ours are crystals.", "clean_interface": {"method": "r²SCAN", "surface_cells_of_wire_and_partner": [4, 3], "angle_between_their_shortest_lattice_vectors_deg": 30.0, "wire_strain_percent": 0, "partner_principal_strains_percent": [-2.4, -2.4], "wire_thickness_A": 14.0, "partner_thickness_A": 8.9, "wire_atoms_in_a_full_layer": 12, "wire_atoms_added_at_the_interface": 0, "wires_outer_layers": [{"atoms": 12, "spacing_from_the_partners_first_layer_A": 1.69}], "pairs_across_the_interface": {"Cu-N": {"shortest_A": 1.9, "within_2.44_A": {"pairs_per_nm2": 31.6, "mean_A": 2.13}}, "Cu-Ti": {"shortest_A": 2.81, "within_3.5_A": {"pairs_per_nm2": 27.1, "mean_A": 3.06}}}, "work_of_separation_J_m2": 2.07, "work_of_parting_one_layer_within_the_wire_J_m2": 3.47, "found_by": "learned potentials' searches over translations and the number of the wire's atoms, with the lowest forms relaxed in r²SCAN. The orientation and termination were chosen, and the interface was kept sharp."}, "in_the_perfect_crystal": [{"defect": "Pt on a site", "searched": {"PET-MAD": {"starts": 5, "forms": 1}, "r²SCAN": {"forms": 1}}, "forms": [{"form": "A", "Pt": {"neighbours_A": {"Cu": [2.57, 2.57, 2.57, 2.57, 2.57, 2.57, 2.57, 2.57, 2.57, 2.57, 2.57, 2.58]}, "next_atom_beyond_those_A": 3.58, "Voronoi_volume_A3": 12.1, "from_the_nearest_Cu_site_A": 0.0, "Bader_charge_e": -0.74}, "over_the_lowest_form_eV": {"r²SCAN": 0.0}}], "lowest_form_over_the_lowest_state_of_Pt_here_eV": {"r²SCAN": 0.0, "PBEsol": 0.0, "RPBE": 0.0}}, {"defect": "Pt in place of Cu, with one Cu vacancy", "searched": {"PET-MAD": {"starts": 20, "forms": 6, "paths": 8}, "r²SCAN": {"forms": 6, "paths": 1}}, "forms": [{"form": "A", "Pt": {"neighbours_A": {"Cu": [2.56, 2.56, 2.57, 2.57, 2.57, 2.57, 2.57, 2.57, 2.58, 2.58, 2.58, 2.58]}, "next_atom_beyond_those_A": 3.58, "Voronoi_volume_A3": 12.0, "from_the_nearest_Cu_site_A": 0.02, "Bader_charge_e": -0.75}, "emptiest_Cu_site_before_it_was_emptied": {"neighbours_A": {"Cu": [2.53, 2.53, 2.53, 2.53, 2.53, 2.53, 2.53, 2.53, 2.53, 2.53, 2.53, 2.53]}, "next_atom_beyond_those_A": 3.58, "Voronoi_volume_A3": 11.4}, "nearest_atom_to_that_site_now_A": 2.5, "Pt_to_that_A": 3.56, "over_the_lowest_form_eV": {"r²SCAN": 0.0}}, {"form": "B", "Pt": {"neighbours_A": {"Cu": [2.54, 2.54, 2.54, 2.54, 2.56, 2.57, 2.59, 2.59, 2.59, 2.59, 2.6]}, "next_atom_beyond_those_A": 3.51, "Voronoi_volume_A3": 13.0, "from_the_nearest_Cu_site_A": 0.06, "Bader_charge_e": -0.71}, "emptiest_Cu_site_before_it_was_emptied": {"neighbours_A": {"Cu": [2.53, 2.53, 2.53, 2.53, 2.53, 2.53, 2.53, 2.53, 2.53, 2.53, 2.53, 2.53]}, "next_atom_beyond_those_A": 3.58, "Voronoi_volume_A3": 11.4}, "nearest_atom_to_that_site_now_A": 2.46, "Pt_to_that_A": 2.46, "over_the_lowest_form_eV": {"r²SCAN": 0.0}}, {"form": "C", "Pt": {"neighbours_A": {"Cu": [2.57, 2.57, 2.57, 2.57, 2.58, 2.58, 2.58, 2.58, 2.58, 2.58, 2.58, 2.58]}, "next_atom_beyond_those_A": 3.58, "Voronoi_volume_A3": 12.1, "from_the_nearest_Cu_site_A": 0.01, "Bader_charge_e": -0.74}, "emptiest_Cu_site_before_it_was_emptied": {"neighbours_A": {"Cu": [2.53, 2.53, 2.53, 2.53, 2.53, 2.53, 2.53, 2.53, 2.53, 2.53, 2.53, 2.53]}, "next_atom_beyond_those_A": 3.58, "Voronoi_volume_A3": 11.4}, "nearest_atom_to_that_site_now_A": 2.48, "Pt_to_that_A": 6.68, "over_the_lowest_form_eV": {"r²SCAN": 0.02}}, {"form": "D", "Pt": {"neighbours_A": {"Cu": [2.57, 2.57, 2.57, 2.57, 2.58, 2.58, 2.58, 2.58, 2.58, 2.58, 2.58, 2.58]}, "next_atom_beyond_those_A": 3.57, "Voronoi_volume_A3": 12.1, "from_the_nearest_Cu_site_A": 0.01, "Bader_charge_e": -0.74}, "emptiest_Cu_site_before_it_was_emptied": {"neighbours_A": {"Cu": [2.53, 2.53, 2.53, 2.53, 2.53, 2.53, 2.53, 2.53, 2.53, 2.53, 2.53, 2.53]}, "next_atom_beyond_those_A": 3.58, "Voronoi_volume_A3": 11.4}, "nearest_atom_to_that_site_now_A": 2.49, "Pt_to_that_A": 5.65, "over_the_lowest_form_eV": {"r²SCAN": 0.04}}], "lowest_form_over_the_lowest_state_of_Pt_here_eV": {"r²SCAN": 1.12, "PBEsol": 1.22, "RPBE": 0.96}, "main_hops": [{"hop": 1, "between_forms": ["B", "B"], "atoms_that_move_A": [["Pt", 2.4]], "Pt_at_the_top": {"neighbours_A": {"Cu": [2.43, 2.43, 2.43, 2.43, 2.72, 2.72, 2.72, 2.72]}, "next_atom_beyond_those_A": 3.3, "Voronoi_volume_A3": 15.0, "Bader_charge_e": -0.6}, "top_over_its_two_ends_eV": {"r²SCAN": [1.19, 1.19]}, "top_over_the_lowest_form_eV": {"r²SCAN": 1.19}}], "lowest_route_in_any_direction": {"hops_in_a_repeat": 5, "repeat_A": 2.53, "highest_hop": 1, "migration_barrier_eV": {"r²SCAN": 1.19, "PBEsol": 1.21, "RPBE": 1.09}}}, {"defect": "Pt as an interstitial, or on a site beside an interstitial Cu atom", "not_calculated": "The learned potential put this defect's forms, and any routes that it found, over 1 eV above another's."}], "at_the_interface": [{"defect": "Pt on a site", "searched": {"PET-MAD": {"starts": 20, "forms": 4}, "r²SCAN": {"forms": 2}}, "forms": [{"form": "A", "Pt": {"height_A": -2.83, "neighbours_A": {"Cu": [2.57, 2.57, 2.57, 2.57, 2.57, 2.57, 2.57, 2.57, 2.57, 2.61, 2.61, 2.61]}, "next_atom_beyond_those_A": 3.47, "Voronoi_volume_A3": 12.1, "from_the_nearest_Cu_site_A": 0.03, "Bader_charge_e": -0.73}, "over_the_lowest_form_eV": {"r²SCAN": 0.0}}, {"form": "B", "Pt": {"height_A": -2.91, "neighbours_A": {"Cu": [2.5, 2.55, 2.55, 2.57, 2.57, 2.57, 2.57, 2.58, 2.59, 2.59, 2.6, 2.61]}, "next_atom_beyond_those_A": 3.56, "Voronoi_volume_A3": 12.0, "from_the_nearest_Cu_site_A": 0.01, "Bader_charge_e": -0.73}, "over_the_lowest_form_eV": {"r²SCAN": 0.08}}], "lowest_form_over_the_lowest_state_of_Pt_here_eV": {"r²SCAN": 0.0, "PBEsol": 0.0, "RPBE": 0.0}}, {"defect": "Pt in place of Cu, with one Cu vacancy", "searched": {"PET-MAD": {"starts": 96, "forms": 66, "paths": 114}, "r²SCAN": {"forms": 18, "paths": 11, "further_tops_looked_at": 1}}, "forms": [{"form": "A", "Pt": {"height_A": -2.79, "neighbours_A": {"Cu": [2.56, 2.56, 2.57, 2.57, 2.58, 2.58, 2.58, 2.58, 2.59, 2.62, 2.62, 2.63]}, "next_atom_beyond_those_A": 3.44, "Voronoi_volume_A3": 12.2, "from_the_nearest_Cu_site_A": 0.07, "Bader_charge_e": -0.73}, "emptiest_Cu_site_before_it_was_emptied": {"height_A": -0.81, "neighbours_A": {"N": [2.17, 2.18]}, "next_atom_beyond_those_A": 2.51, "Voronoi_volume_A3": 10.9}, "nearest_atom_to_that_site_now_A": 2.19, "Pt_to_that_A": 4.31, "over_the_lowest_form_eV": {"r²SCAN": 0.0}}, {"form": "B", "Pt": {"height_A": -2.81, "neighbours_A": {"Cu": [2.56, 2.57, 2.57, 2.57, 2.57, 2.58, 2.58, 2.58, 2.59, 2.61, 2.62, 2.62]}, "next_atom_beyond_those_A": 3.45, "Voronoi_volume_A3": 12.2, "from_the_nearest_Cu_site_A": 0.06, "Bader_charge_e": -0.73}, "emptiest_Cu_site_before_it_was_emptied": {"height_A": -0.81, "neighbours_A": {"N": [2.17, 2.18]}, "next_atom_beyond_those_A": 2.51, "Voronoi_volume_A3": 10.9}, "nearest_atom_to_that_site_now_A": 2.19, "Pt_to_that_A": 4.35, "over_the_lowest_form_eV": {"r²SCAN": 0.01}}, {"form": "C", "Pt": {"height_A": -2.8, "neighbours_A": {"Cu": [2.54, 2.54, 2.55, 2.55, 2.56, 2.57, 2.58, 2.58, 2.62, 2.62, 2.62]}, "next_atom_beyond_those_A": 3.41, "Voronoi_volume_A3": 13.1, "from_the_nearest_Cu_site_A": 0.06, "Bader_charge_e": -0.71}, "emptiest_Cu_site_before_it_was_emptied": {"height_A": -0.81, "neighbours_A": {"N": [2.17, 2.18]}, "next_atom_beyond_those_A": 2.51, "Voronoi_volume_A3": 10.9}, "nearest_atom_to_that_site_now_A": 2.19, "Pt_to_that_A": 2.46, "over_the_lowest_form_eV": {"r²SCAN": 0.03}}, {"form": "D", "Pt": {"height_A": -0.91, "neighbours_A": {"N": [2.1, 2.53], "Cu": [2.46, 2.51, 2.55, 2.57, 2.57, 2.58, 2.65, 2.7]}, "next_atom_beyond_those_A": 2.89, "Voronoi_volume_A3": 12.4, "from_the_nearest_Cu_site_A": 0.33, "Bader_charge_e": -0.27}, "emptiest_Cu_site_before_it_was_emptied": {"height_A": -0.81, "neighbours_A": {"N": [2.17, 2.18]}, "next_atom_beyond_those_A": 2.51, "Voronoi_volume_A3": 10.9}, "nearest_atom_to_that_site_now_A": 2.21, "Pt_to_that_A": 2.33, "over_the_lowest_form_eV": {"r²SCAN": 0.88}}, {"form": "E", "Pt": {"height_A": -0.93, "neighbours_A": {"N": [2.07, 2.67], "Cu": [2.44, 2.52, 2.52, 2.57, 2.59, 2.62, 2.65, 2.75]}, "next_atom_beyond_those_A": 2.97, "Voronoi_volume_A3": 12.7, "from_the_nearest_Cu_site_A": 0.48, "Bader_charge_e": -0.29}, "emptiest_Cu_site_before_it_was_emptied": {"height_A": -0.81, "neighbours_A": {"N": [2.17, 2.18]}, "next_atom_beyond_those_A": 2.51, "Voronoi_volume_A3": 10.9}, "nearest_atom_to_that_site_now_A": 2.21, "Pt_to_that_A": 2.22, "over_the_lowest_form_eV": {"r²SCAN": 0.91}}], "lowest_form_over_the_lowest_state_of_Pt_here_eV": {"r²SCAN": 0.24, "PBEsol": 0.42, "RPBE": 0.14}, "main_hops": [{"hop": 1, "between_forms": ["one that isn't listed", "one that isn't listed"], "atoms_that_move_A": [["Cu", 2.32]], "Cu_at_the_top": {"height_A": -0.93, "neighbours_A": {"N": [1.89]}, "next_atom_beyond_those_A": 2.29, "Voronoi_volume_A3": 13.5, "Bader_charge_e": 0.32}, "top_over_the_lowest_form_eV": {"r²SCAN": 1.47}}, {"hop": 2, "between_forms": ["one that isn't listed", "one that isn't listed"], "atoms_that_move_A": [["Cu", 2.33]], "Cu_at_the_top": {"height_A": -0.91, "neighbours_A": {"N": [1.91]}, "next_atom_beyond_those_A": 2.3, "Voronoi_volume_A3": 13.5, "Bader_charge_e": 0.33}, "top_over_the_lowest_form_eV": {"r²SCAN": 1.48}}, {"hop": 3, "between_forms": ["D", "E"], "atoms_that_move_A": [["Pt", 1.98]], "Pt_at_the_top": {"height_A": -1.03, "neighbours_A": {"N": [2.0], "Cu": [2.36, 2.42, 2.47, 2.67, 2.67]}, "next_atom_beyond_those_A": 3.15, "Voronoi_volume_A3": 14.4, "Bader_charge_e": -0.25}, "top_over_its_two_ends_eV": {"r²SCAN": [0.63, 0.59]}, "top_over_the_lowest_form_eV": {"r²SCAN": 1.51}}], "lowest_route_along_[-101]": {"hops_in_a_repeat": 13, "repeat_A": {"[-101]": 5.06, "[1-21]": 0.0}, "highest_hop": 3, "migration_barrier_eV": {"r²SCAN": 1.51, "PBEsol": 1.66, "RPBE": 1.2}}, "lowest_route_along_[1-21]": {"hops_in_a_repeat": 13, "repeat_A": {"[-101]": 2.53, "[1-21]": 4.38}, "highest_hop": 3, "migration_barrier_eV": {"r²SCAN": 1.51, "PBEsol": 1.66, "RPBE": 1.2}}}, {"defect": "Pt as an interstitial, or on a site beside an interstitial Cu atom", "not_calculated": "The learned potential put this defect's forms, and any routes that it found, over 1 eV above another's."}], "result": {"in the perfect crystal": {"carried_in_r²SCAN_by": "Pt in place of Cu, with one Cu vacancy", "activation_energy_eV": {"r²SCAN": 2.31, "PBEsol": 2.43, "RPBE": 2.05}}, "along [-101]": {"carried_in_r²SCAN_by": "Pt in place of Cu, with one Cu vacancy", "activation_energy_eV": {"r²SCAN": 1.74, "PBEsol": 2.07, "RPBE": 1.33}}, "along [1-21]": {"carried_in_r²SCAN_by": "Pt in place of Cu, with one Cu vacancy", "activation_energy_eV": {"r²SCAN": 1.74, "PBEsol": 2.07, "RPBE": 1.33}}, "segregation_energy_eV_negative_if_bound": {"r²SCAN": 0.01, "PBEsol": -0.01, "RPBE": -0.03}, "easiest_top_over_the_lowest_state_in_the_perfect_crystal_eV": {"r²SCAN": 1.76, "PBEsol": 2.06, "RPBE": 1.31}, "easiest_direction_less_the_perfect_crystal_eV": {"r²SCAN": -0.57, "PBEsol": -0.35, "RPBE": -0.72}, "agreement": "The methods agree on the sign. In r²SCAN, PBEsol and RPBE the activation energy is lower along the interface. They span 0.37 eV, or 51% of the largest.", "with_the_segregation_energy_counted": {"about": "That difference plus the segregation energy is the change in the activation energy of the flux of Pt, while it's dilute and in equilibrium with the perfect crystal. A strongly bound one soon fills its sites, and then gains less.", "easiest_direction_less_the_perfect_crystal_eV": {"r²SCAN": -0.55, "PBEsol": -0.36, "RPBE": -0.75}, "agreement": "The methods agree on the sign. In r²SCAN, PBEsol and RPBE that flux has a lower activation energy along the interface. They span 0.39 eV, or 52% of the largest."}, "log10_rates": {"about": "The common logarithm of (kT/h) exp(−E/kT), per second, with that activation energy as E. The prefactor is assumed, and entropies and correlation are left out, so it may be off by a few powers of ten.", "at_100_C": {"easiest direction": {"r²SCAN": -10.6, "PBEsol": -15.1, "RPBE": -5.1, "spread": 10.0}, "perfect crystal": {"r²SCAN": -18.3, "PBEsol": -19.9, "RPBE": -14.8, "spread": 5.1}}, "at_400_C": {"easiest direction": {"r²SCAN": 0.1, "PBEsol": -2.4, "RPBE": 3.2, "spread": 5.6}, "perfect crystal": {"r²SCAN": -4.1, "PBEsol": -5.0, "RPBE": -2.2, "spread": 2.8}}}}, "structures": {"of": "Pt in place of Cu, with one Cu vacancy, at the interface, relaxed in r²SCAN", "cell_A": [[7.5849, 4.3791, 0.0], [-7.5849, 4.3791, 0.0], [0.0, 0.0, 22.9093]], "interface_at_z_A": 11.45, "symbols": "Ti Ti Ti N N N Ti Ti Ti N N N Ti Ti Ti N N N Cu Cu Cu Cu Cu Cu Cu Cu Cu Cu Cu Cu N N N Ti Ti Ti N N N Ti Ti Ti N N N N N N Ti Ti Ti N N N Ti Ti Ti N N N N N N Ti Ti Ti N N N Ti Ti Ti N N N Cu Cu Cu Cu Cu Cu Cu Cu Cu Cu Cu Cu Cu Cu Cu Cu Cu Cu Cu Cu Cu Cu Cu Cu Cu Cu Cu Cu Cu Cu Cu Cu Cu Cu Cu Cu Cu Cu Cu Cu Cu Cu Cu Cu Cu Cu Cu Cu Cu Cu Cu Cu Cu Cu Cu Cu Cu Cu Cu Cu Cu Cu Cu Cu Cu Cu Cu Cu Cu Cu Pt", "lowest_form_A": [[1.69, 2.92, 18.44], [1.68, 0.01, 18.44], [4.21, 1.46, 18.44], [-0.0, 2.92, 19.38], [5.05, 0.01, 19.52], [2.52, 1.47, 19.52], [-0.84, 7.3, 18.44], [-0.85, 4.39, 18.44], [1.68, 5.84, 18.44], [-2.53, 7.3, 19.38], [2.52, 4.38, 19.52], [-0.0, 5.84, 19.52], [4.22, 7.3, 18.44], [4.21, 4.39, 18.44], [6.73, 5.84, 18.44], [2.52, 7.3, 19.38], [7.58, 4.38, 19.52], [5.05, 5.84, 19.52], [-0.0, 2.92, 21.28], [1.27, 0.71, 21.13], [3.8, 0.76, 21.13], [2.5, 2.93, 21.13], [-2.53, 7.3, 21.28], [-1.26, 5.09, 21.13], [1.27, 5.14, 21.13], [-0.03, 7.31, 21.13], [2.52, 7.3, 21.28], [3.8, 5.09, 21.13], [6.33, 5.14, 21.13], [5.03, 7.31, 21.13], [-0.0, 2.92, 12.4], [5.05, 0.0, 12.25], [2.53, 1.46, 12.3], [3.37, 0.01, 13.36], [0.85, 1.47, 13.36], [3.38, 2.92, 13.36], [1.68, 0.0, 14.66], [4.22, 1.46, 14.66], [1.69, 2.92, 14.67], [2.53, 1.47, 15.9], [0.0, 2.93, 15.9], [5.05, 0.01, 15.89], [0.84, 1.46, 17.12], [3.37, 2.92, 17.12], [3.37, 0.0, 17.12], [-2.53, 7.3, 12.39], [2.54, 4.38, 12.26], [-0.0, 5.81, 12.26], [0.85, 4.38, 13.34], [-1.67, 5.84, 13.32], [0.82, 7.3, 13.23], [-0.85, 4.38, 14.66], [1.68, 5.84, 14.65], [-0.83, 7.3, 14.64], [0.0, 5.84, 15.88], [-2.54, 7.3, 15.89], [2.53, 4.38, 15.89], [-1.69, 5.84, 17.11], [0.84, 7.3, 17.11], [0.84, 4.39, 17.12], [2.54, 7.3, 12.38], [7.58, 4.42, 12.25], [5.05, 5.84, 12.27], [5.92, 4.39, 13.32], [3.38, 5.84, 13.35], [5.89, 7.3, 13.34], [4.22, 4.39, 14.66], [6.74, 5.84, 14.67], [4.21, 7.3, 14.66], [5.05, 5.84, 15.89], [2.52, 7.3, 15.88], [7.59, 4.38, 15.88], [3.37, 5.84, 17.12], [5.89, 7.3, 17.12], [5.9, 4.38, 17.11], [1.26, 2.18, 0.32], [2.52, 0.02, 0.32], [5.05, 0.01, 0.27], [3.77, 2.19, 0.32], [2.52, 1.46, 2.38], [1.26, 3.66, 2.37], [-1.28, 3.66, 2.37], [-0.01, 1.46, 2.37], [1.25, 0.74, 4.44], [-0.01, 2.93, 4.43], [2.52, 2.93, 4.43], [3.78, 0.74, 4.43], [2.52, -0.0, 6.48], [1.24, 2.21, 6.49], [3.78, 2.2, 6.49], [5.04, 0.0, 6.49], [1.25, 3.71, 8.57], [-0.06, 1.44, 8.57], [-1.28, 3.67, 8.57], [2.52, 2.97, 10.74], [3.81, 0.7, 10.73], [1.16, 0.65, 10.72], [-0.0, 2.92, 10.51], [-1.27, 6.56, 0.32], [-0.0, 4.4, 0.32], [2.52, 4.38, 0.27], [1.24, 6.57, 0.32], [-0.01, 5.84, 2.39], [-1.27, 8.04, 2.37], [-3.81, 8.04, 2.37], [-2.54, 5.84, 2.37], [-1.28, 5.12, 4.44], [-2.54, 7.3, 4.44], [-0.01, 7.31, 4.44], [1.25, 5.11, 4.44], [-0.02, 4.39, 6.49], [-1.27, 6.58, 6.5], [1.25, 6.57, 6.5], [2.52, 4.39, 6.49], [-1.27, 8.03, 8.55], [-0.02, 5.86, 8.6], [-2.5, 5.83, 8.57], [-3.8, 8.07, 8.57], [1.2, 5.19, 10.67], [-1.24, 5.18, 10.66], [-2.52, 7.31, 10.5], [3.79, 6.56, 0.32], [5.05, 4.4, 0.32], [7.58, 4.38, 0.27], [6.3, 6.57, 0.32], [5.04, 5.84, 2.39], [3.78, 8.04, 2.37], [1.25, 8.04, 2.37], [2.52, 5.84, 2.37], [3.78, 5.11, 4.43], [2.52, 7.3, 4.43], [5.04, 7.31, 4.43], [6.31, 5.12, 4.44], [5.04, 4.4, 6.49], [3.79, 6.57, 6.5], [6.3, 6.58, 6.5], [7.57, 4.38, 6.49], [3.81, 8.0, 8.57], [5.05, 5.84, 8.61], [2.5, 5.84, 8.56], [1.2, 8.0, 8.56], [5.1, 7.3, 10.66], [6.3, 5.05, 10.66], [3.77, 5.16, 10.66], [2.5, 7.31, 10.5], [2.5, 1.46, 8.66]], "top_of_the_easiest_route_A": [[1.69, 2.92, 18.44], [1.68, 0.01, 18.44], [4.21, 1.46, 18.44], [-0.0, 2.92, 19.38], [5.05, 0.01, 19.52], [2.52, 1.47, 19.52], [-0.84, 7.3, 18.44], [-0.85, 4.39, 18.44], [1.68, 5.84, 18.44], [-2.53, 7.3, 19.38], [2.52, 4.38, 19.52], [-0.0, 5.84, 19.52], [4.22, 7.3, 18.44], [4.21, 4.39, 18.44], [6.73, 5.84, 18.44], [2.52, 7.3, 19.38], [7.58, 4.38, 19.52], [5.05, 5.84, 19.52], [-0.0, 2.92, 21.28], [1.27, 0.71, 21.13], [3.8, 0.76, 21.13], [2.5, 2.93, 21.13], [-2.53, 7.3, 21.28], [-1.26, 5.09, 21.13], [1.27, 5.14, 21.13], [-0.03, 7.31, 21.13], [2.52, 7.3, 21.28], [3.8, 5.09, 21.13], [6.33, 5.14, 21.13], [5.03, 7.31, 21.13], [-0.04, 2.95, 12.4], [5.03, 0.0, 12.31], [2.52, 1.48, 12.37], [3.34, 0.02, 13.34], [0.81, 1.47, 13.28], [3.33, 2.95, 13.33], [1.65, 0.02, 14.67], [4.19, 1.48, 14.67], [1.66, 2.94, 14.67], [2.5, 1.48, 15.89], [-0.02, 2.93, 15.89], [5.04, 0.02, 15.9], [0.83, 1.47, 17.12], [3.36, 2.93, 17.12], [3.36, 0.01, 17.12], [-2.57, 7.32, 12.38], [2.5, 4.42, 12.31], [-0.03, 5.88, 12.3], [0.82, 4.41, 13.32], [-1.72, 5.85, 13.31], [0.81, 7.33, 13.35], [-0.87, 4.41, 14.67], [1.66, 5.86, 14.68], [-0.87, 7.31, 14.68], [-0.02, 5.85, 15.9], [-2.55, 7.31, 15.9], [2.51, 4.39, 15.9], [-1.7, 5.85, 17.12], [0.83, 7.31, 17.12], [0.83, 4.39, 17.12], [2.49, 7.32, 12.38], [7.54, 4.36, 12.3], [5.03, 5.87, 12.31], [5.87, 4.41, 13.34], [3.34, 5.87, 13.33], [5.86, 7.32, 13.38], [4.19, 4.4, 14.67], [6.72, 5.85, 14.67], [4.19, 7.32, 14.68], [5.03, 5.85, 15.9], [2.51, 7.31, 15.9], [7.56, 4.4, 15.9], [3.36, 5.85, 17.12], [5.89, 7.31, 17.12], [5.88, 4.39, 17.12], [1.31, 2.15, 0.3], [2.58, -0.01, 0.3], [5.1, -0.02, 0.26], [3.82, 2.16, 0.31], [2.62, 1.41, 2.35], [1.36, 3.6, 2.35], [-1.17, 3.6, 2.36], [0.09, 1.41, 2.35], [1.4, 0.65, 4.39], [0.13, 2.84, 4.42], [2.67, 2.84, 4.39], [3.94, 0.65, 4.37], [2.73, -0.17, 6.36], [1.45, 2.08, 6.42], [4.04, 2.11, 6.37], [5.24, -0.1, 6.45], [1.49, 3.47, 8.52], [2.88, 1.26, 8.23], [0.28, 1.35, 8.54], [-1.09, 3.56, 8.54], [4.27, 0.46, 10.52], [0.04, 2.91, 10.51], [-1.21, 6.54, 0.3], [0.05, 4.37, 0.31], [2.57, 4.35, 0.26], [1.3, 6.54, 0.31], [0.1, 5.79, 2.37], [-1.15, 7.98, 2.34], [-3.7, 7.98, 2.35], [-2.43, 5.78, 2.34], [-1.12, 5.04, 4.41], [-2.35, 7.23, 4.38], [0.16, 7.22, 4.42], [1.41, 5.02, 4.42], [0.18, 4.28, 6.49], [-1.04, 6.47, 6.47], [1.47, 6.45, 6.48], [2.72, 4.26, 6.48], [-1.01, 7.89, 8.56], [0.3, 5.71, 8.59], [-2.25, 5.74, 8.49], [-3.61, 7.88, 8.56], [0.31, 7.18, 10.64], [1.62, 4.81, 10.58], [-0.93, 5.1, 10.63], [-2.36, 7.18, 10.5], [3.84, 6.53, 0.3], [5.11, 4.37, 0.31], [7.63, 4.36, 0.26], [6.35, 6.54, 0.31], [5.15, 5.78, 2.37], [3.89, 7.97, 2.34], [1.36, 7.98, 2.35], [2.62, 5.76, 2.34], [3.94, 5.01, 4.42], [2.68, 7.19, 4.37], [5.2, 7.22, 4.42], [6.47, 5.03, 4.43], [5.26, 4.27, 6.5], [4.0, 6.43, 6.47], [6.5, 6.46, 6.5], [7.78, 4.28, 6.48], [4.03, 7.85, 8.49], [5.31, 5.66, 8.61], [2.78, 5.69, 8.56], [1.5, 7.94, 8.54], [5.26, 7.05, 10.63], [6.73, 4.94, 10.6], [4.05, 4.95, 10.7], [2.74, 7.21, 10.5], [2.13, 1.71, 10.42]]}, "run_times": ["search for forms and paths on the learned potential PET-MAD, 14 runs (107 to 147 atoms): 2 to 2,982 s each on 8 vCPUs (AMD EPYC, Intel Xeon).", "search for forms and paths on the learned potential PET-MAD, 2 runs (146 to 148 atoms): 815 to 6,174 s each on 16 vCPUs (AMD EPYC, Intel Xeon).", "force constants on the learned potential PET-MAD, from which DFT's optimiser starts, 9 runs (146 to 147 atoms): 48 to 260 s each on 8 vCPUs (AMD EPYC, Intel Xeon).", "r²SCAN relaxations of forms, paths and saddles in the DFT code, 12 runs (146 to 147 atoms): 12 to 131 s each on one H100.", "r²SCAN single point, with a search for lower electronic states, in the DFT code, 12 runs (107 to 147 atoms): 39 to 66 s each on one H100.", "PBEsol stresses of the perfect crystal, for its lattice, in the DFT code (1 atoms): 4 s on 16 vCPUs (AMD EPYC).", "PBEsol single point, with a search for lower electronic states, in the DFT code, 11 runs (107 to 147 atoms): 22 to 35 s each on one H100.", "RPBE stresses of the perfect crystal, for its lattice, in the DFT code (1 atoms): 5 s on 16 vCPUs (AMD EPYC).", "RPBE single point, with a search for lower electronic states, in the DFT code, 11 runs (107 to 147 atoms): 24 to 43 s each on one H100.", "r²SCAN relaxations of forms, paths and saddles in the DFT code, 5 runs (107 to 108 atoms): 141 to 454 s each on 8 vCPUs (AMD EPYC).", "r²SCAN single point, with a search for lower electronic states, in the DFT code, 5 runs (107 to 108 atoms): 41 to 53 s each on one H200.", "r²SCAN single point, with a search for lower electronic states, in the DFT code (108 atoms): 474 s on 16 vCPUs (AMD EPYC)."]}